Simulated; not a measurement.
{"property": "how strain changes a point defect's energies", "host": "4H-SiC", "formula": "SiC", "defect": "Ga on a site of Si paired with a vacancy of C", "symbol": "Ga_Si–v_C", "method": "Plane-wave PAW DFT, in a supercell of 400 sites with one k-point at Γ, Gaussian smearing of 0.01 eV and no symmetry, at 0 K and without vibrations, dispersion or spin–orbit coupling. Each charge starts from its own lowest site, structure and spin, which a search of many sites, rebonded shapes and random moves had found in r²SCAN and HSE06, without strain and with an older build. HSE06 relaxed the atoms to 0.005 eV/Å without strain, and to 0.01 at each strain of the series. DD-r²SCAN and r²SCAN each moved the atoms again, without strain. Each method has its own lattice and elastic constants, and its cutoff's middle is 390 eV in HSE06, 450 eV in DD-r²SCAN and 450 eV in r²SCAN. DD-r²SCAN is a dielectric-dependent global hybrid on r²SCAN, whose 15.1% of exact exchange is the inverse of r²SCAN's optical permittivity. G₀W₀ gives only the slope of the host's gap, on r²SCAN's orbitals and lattice and among 6×6×2 k-points. Each relaxed cell was searched for lower electronic states, with an open shell's net spin held. A strained one starts from the unstrained structure and magnetic order, so another form may come lower under strain. Dipoles come from the stress less the perfect supercell's, averaged over the defect's own symmetry. Charged formation energies have Kumagai and Oba's correction, with r²SCAN's static permittivity and its slope in the strain. Their dipoles take the band edge's own slope, in place of the program's estimated offset.", "known_error": "Against measurements, and as a share of their mean size, HSE06 missed the volumes of 12 dopants in Si, Ge, GaAs and diamond by 20% on average, the pressure shifts of 16 levels in Si, Ge, GaAs and InP by 19%, and the traceless dipoles of 6 defects in Si and diamond by 26%, with every clear sign right. Most of those levels' shifts are largely the band's own. No other host was checked, and so no oxide or nitride.", "definitions": "Strain and stress are positive in tension. The conventional cell's a lies along x and its b in the plane of x and y, and tensors are listed as xx, yy, zz, yz, xz and xy. The elastic dipole is minus the formation energy's slope in the strain, with the atoms' chemical potentials fixed. The relaxation volume is that energy's slope in the pressure, where 1 Å³ is 6.24 meV/GPa. It's the crystal's change of volume at a fixed number of sites. An atom's listed neighbours are only its nearest, and may leave out bonds that are over about a tenth longer. So these volumes and the series leave out the new site that a vacancy's atom may take elsewhere, which its formation volume and enthalpy would include. A charged defect's values depend on where its electrons go, and have the Fermi level tied to the valence band's top unless they name the conduction band. Where a strain splits either edge, dipoles and slopes take its mean, while the series takes the highest valence state and the lowest conduction one. Under biaxial strain the crystal is a film on the named plane with a free face, and under uniaxial stress a bar along the named direction with free sides, both by linear elasticity. Slopes are for the printed orientation under each equivalent plane or direction. The series takes at each sign the one that lowers the energy most, as if the defect could turn. Each charge is oriented and turned by itself, so the difference of two charges' printed slopes needn't be a level's. The values hold only for the printed form and its copies under the host's symmetry. Any form on an unlike site or along an unlike bond (basal instead of along c, or the reverse) wasn't strained, though it can lie close in energy and have slopes of the other sign.", "notes": [], "host_crystal": {"space_group": "P6_3mc", "a_b_c_Å": {"HSE06": [3.073, 3.073, 10.056], "DD-r²SCAN": [3.069, 3.069, 10.048], "r²SCAN": [3.078, 3.078, 10.077]}, "volume_per_atom_Å3": {"HSE06": 10.28, "DD-r²SCAN": 10.25, "r²SCAN": 10.33}, "bulk_modulus_GPa": {"HSE06": 233, "DD-r²SCAN": 235, "r²SCAN": 227}, "elastic_constants_in_HSE06_GPa": {"C11": 528, "C12": 115, "C13": 58, "C33": 577, "C44": 171, "C66": 207}, "band_gap_eV": {"HSE06": 3.15, "DD-r²SCAN": 3.51, "r²SCAN": 2.61}, "gap_under_pressure_meV_per_GPa": {"HSE06": 2.4, "DD-r²SCAN": 3.0, "r²SCAN": 2.2, "G₀W₀": 4.4}, "dipole_to_add_per_unit_charge_for_the_conduction_band_in_HSE06_eV": [-2.6, -2.6, 6.7, 0.0, 0.0, 0.0]}, "states": [{"charge": 1, "net_spin_μB": 0, "structure_in_HSE06": {"point_group_within_0.1_Å": "m", "in_words": "One Ga has 3 C at 1.97 Å, and lies on a site of Si, which in the perfect crystal has 4 neighbours at a mean 1.89 Å. A site of C, which in the perfect crystal has 4 neighbours at a mean 1.88 Å, is empty, with 1 Ga at 1.93 Å and 3 Si at 1.97 to 2.04 Å from its middle.", "nearest_atoms_Å": ["Ga 0.79 0.45 0.33", "Si -0.79 -2.30 0.34", "C 2.35 -0.51 -0.37", "Si -2.39 0.47 0.34", "C 0.73 2.29 -0.37", "C 0.73 0.42 2.29", "Si -0.78 -0.45 -2.36"]}, "Bader_charges_and_volumes_in_HSE06": "Ga +1.14 e and 11.9 Å³; the perfect host's C -2.87 e and 16.3 Å³; the perfect host's Si +2.87 e and 4.3 Å³", "elastic_dipole_eV": {"HSE06": [2.8, 4.0, 2.0, -0.7, -1.1, -1.1], "DD-r²SCAN": [2.8, 4.1, 2.1, -0.7, -1.2, -1.1], "r²SCAN": [2.9, 4.3, 2.1, -0.7, -1.3, -1.2]}, "relaxation_volume_Å3": {"HSE06": 2.0, "DD-r²SCAN": 2.0, "r²SCAN": 2.2}, "relaxation_volume_with_the_Fermi_level_at_the_conduction_band_Å3": {"HSE06": 2.4, "DD-r²SCAN": 2.5, "r²SCAN": 2.5}, "slopes_of_the_formation_energy": {"meV_per_%_of_biaxial_strain": {"(0 0 1)": {"HSE06": -64, "DD-r²SCAN": -66, "r²SCAN": -67}}, "meV_per_%_of_strain_under_uniaxial_stress": {"[1 0 0], [1 1 0]": {"HSE06": -18, "DD-r²SCAN": -18, "r²SCAN": -19}, "[0 1 0]": {"HSE06": -40, "DD-r²SCAN": -42, "r²SCAN": -44}}}}, {"charge": 0, "net_spin_μB": 1, "structure_in_HSE06": {"point_group_within_0.04_Å": "m", "in_words": "One Ga has 3 C at 1.98 to 2.00 Å, and lies on a site of Si, which in the perfect crystal has 4 neighbours at a mean 1.89 Å. A site of C, which in the perfect crystal has 4 neighbours at a mean 1.88 Å, is empty, with 1 Ga at 1.87 Å and 3 Si at 1.87 to 1.97 Å from its middle. The largest moments, in μB, are 0.32 on Si, 0.10 on Si and 0.10 on Si.", "nearest_atoms_Å": ["Ga 0.76 -0.44 0.31", "Si -2.29 -0.38 0.39", "Si -0.82 2.18 0.39", "Si -0.72 0.41 -2.27", "C 2.37 0.50 -0.36", "C 0.75 -2.30 -0.36", "C 0.74 -0.43 2.30"]}, "Bader_charges_and_volumes_in_HSE06": "Ga +1.17 e and 11.4 Å³", "elastic_dipole_eV": {"HSE06": [-1.0, -2.6, 11.9, 1.9, -3.3, -1.3], "DD-r²SCAN": [-1.0, -2.5, 12.1, 2.0, -3.4, -1.3], "r²SCAN": [-1.0, -2.2, 11.6, 1.9, -3.4, -1.0]}, "relaxation_volume_Å3": {"HSE06": 1.9, "DD-r²SCAN": 2.0, "r²SCAN": 2.0}, "slopes_of_the_formation_energy": {"meV_per_%_of_biaxial_strain": {"(0 0 1)": {"HSE06": 60, "DD-r²SCAN": 57, "r²SCAN": 53}}, "meV_per_%_of_strain_under_uniaxial_stress": {"[1 0 0], [0 1 0]": {"HSE06": 14, "DD-r²SCAN": 13, "r²SCAN": 14}, "[1 1 0]": {"HSE06": 43, "DD-r²SCAN": 41, "r²SCAN": 35}}}}, {"charge": -1, "net_spin_μB": 0, "structure_in_HSE06": {"point_group_within_0.1_Å": "1", "in_words": "One Ga has 3 C at 1.98 to 2.07 Å, and lies 0.18 Å from a site of Si, which in the perfect crystal has 4 neighbours at a mean 1.89 Å. A site of C, which in the perfect crystal has 4 neighbours at a mean 1.88 Å, is empty, with 3 Si at 1.75 to 1.87 Å and 1 Ga at 1.79 Å from its middle.", "nearest_atoms_Å": ["Ga 0.74 -0.36 0.34", "Si -2.22 -0.51 0.04", "Si -0.94 0.22 -2.16", "Si -0.63 2.08 0.39", "C 2.42 0.44 -0.36", "C 0.81 -0.50 2.32", "C 0.75 -2.30 -0.38"]}, "Bader_charges_and_volumes_in_HSE06": "Ga +1.11 e and 11.3 Å³", "elastic_dipole_eV": {"HSE06": [-0.1, -0.7, 7.0, 7.4, 6.8, 6.8], "DD-r²SCAN": [-0.1, -0.7, 7.7, 7.6, 7.0, 6.9], "r²SCAN": [-0.9, -0.9, 8.2, 7.3, 6.6, 6.1]}, "relaxation_volume_Å3": {"HSE06": 1.5, "DD-r²SCAN": 1.6, "r²SCAN": 1.5}, "relaxation_volume_with_the_Fermi_level_at_the_conduction_band_Å3": {"HSE06": 1.1, "DD-r²SCAN": 1.1, "r²SCAN": 1.2}, "slopes_of_the_formation_energy": {"meV_per_%_of_biaxial_strain": {"(0 0 1)": {"HSE06": 21, "DD-r²SCAN": 22, "r²SCAN": 32}}, "meV_per_%_of_strain_under_uniaxial_stress": {"[1 0 0]": {"HSE06": 5, "DD-r²SCAN": 5, "r²SCAN": 13}, "[1 1 0]": {"HSE06": -61, "DD-r²SCAN": -61, "r²SCAN": -51}, "[0 1 0]": {"HSE06": 81, "DD-r²SCAN": 83, "r²SCAN": 77}}}}], "levels": [{"transition": "(+1/0)", "above_the_valence_band_eV": {"HSE06": 2.1, "DD-r²SCAN": 2.18, "r²SCAN": 1.66}, "growth_of_its_distance_from_the_valence_band_meV_per_GPa": {"HSE06": -1, "DD-r²SCAN": 0, "r²SCAN": -1}, "growth_of_its_distance_from_the_conduction_band_meV_per_GPa": {"HSE06": 3, "DD-r²SCAN": 3, "r²SCAN": 3}}, {"transition": "(0/-1)", "above_the_valence_band_eV": {"HSE06": 2.5, "DD-r²SCAN": 2.72, "r²SCAN": 2.16}, "growth_of_its_distance_from_the_valence_band_meV_per_GPa": {"HSE06": -3, "DD-r²SCAN": -2, "r²SCAN": -3}, "growth_of_its_distance_from_the_conduction_band_meV_per_GPa": {"HSE06": 5, "DD-r²SCAN": 6, "r²SCAN": 5}}], "agreement_of_the_methods": "Each of the defect's volumes and slopes has 3 methods. Of the 16 that aren't close to zero, they agree on every sign, and their range is a median 8% of the largest size.", "series_in_HSE06": {"hydrostatic_pressure": {"volume_change_%": [-1.5, 0.0, 1.5], "pressure_GPa": [3.6, 0.0, -3.38], "band_gap_eV": [3.154, 3.146, 3.137], "charge_+1": {"change_in_formation_energy_meV": [40, 0, -50], "the_same_at_the_conduction_band_meV": [48, 0, -58], "mean_distance_from_Ga_to_its_3_nearest_C_Å": [1.959, 1.967, 1.975], "mean_distance_from_an_empty_site_of_C_to_its_neighbours_Å": [1.951, 1.973, 1.994]}, "charge_0": {"change_in_formation_energy_meV": [36, 0, -47], "mean_distance_from_Ga_to_its_3_nearest_C_Å": [1.974, 1.982, 1.989], "mean_distance_from_an_empty_site_of_C_to_its_neighbours_Å": [1.874, 1.894, 1.915]}, "charge_-1": {"change_in_formation_energy_meV": [27, 0, -37], "mean_distance_from_Ga_to_its_3_nearest_C_Å": [2.003, 2.011, 2.02], "mean_distance_from_an_empty_site_of_C_to_its_neighbours_Å": [1.796, 1.812, 1.829]}, "(+1/0)_above_the_valence_band_eV": [2.096, 2.099, 2.101], "(0/-1)_above_the_valence_band_eV": [2.489, 2.499, 2.509]}, "biaxial_strain_on_(0 0 1)": {"strain_%": [-2.0, -1.0, 0.0, 1.0, 2.0], "stress_GPa": [-13.71, -6.58, 0.0, 6.06, 11.62], "volume_change_per_unit_strain": 1.8, "band_gap_eV": [2.986, 3.073, 3.146, 3.145, 3.042], "rise_of_the_valence_top_beyond_its_mean_slope_meV": [14, 3, 0, 62, 158], "charge_+1": {"change_in_formation_energy_meV": [76, 51, 0, -18, -33], "the_same_at_the_conduction_band_meV": [-84, -22, 0, -19, -137], "mean_distance_from_Ga_to_its_3_nearest_C_Å": [1.956, 1.962, 1.967, 1.972, 1.978], "mean_distance_from_an_empty_site_of_C_to_its_neighbours_Å": [1.925, 1.948, 1.973, 1.998, 2.024]}, "charge_0": {"change_in_formation_energy_meV": [-207, -82, 0, 37, 30], "mean_distance_from_Ga_to_its_3_nearest_C_Å": [1.967, 1.974, 1.982, 1.99, 2.0], "mean_distance_from_an_empty_site_of_C_to_its_neighbours_Å": [1.849, 1.872, 1.894, 1.918, 1.941]}, "charge_-1": {"change_in_formation_energy_meV": [-230, -66, 0, -72, -239], "mean_distance_from_Ga_to_its_3_nearest_C_Å": [1.979, 1.997, 2.011, 2.019, 2.019], "mean_distance_from_an_empty_site_of_C_to_its_neighbours_Å": [1.77, 1.791, 1.812, 1.834, 1.857]}, "(+1/0)_above_the_valence_band_eV": [1.817, 1.966, 2.099, 2.154, 2.161], "(0/-1)_above_the_valence_band_eV": [2.476, 2.515, 2.499, 2.39, 2.231]}, "uniaxial_stress_along_[1 0 0]_unless_another_is_named": {"strain_%": [-1.0, 0.0, 1.0], "stress_GPa": [-5.12, 0.0, 4.87], "volume_change_per_unit_strain": 0.71, "band_gap_eV": [3.04, 3.146, 3.068], "rise_of_the_valence_top_beyond_its_mean_slope_meV": [55, 0, 50], "charge_+1": {"direction": ["[1 0 0]", null, "[0 1 0]"], "change_in_formation_energy_meV": [66, 0, 1], "the_same_at_the_conduction_band_meV": [-40, 0, -77], "mean_distance_from_Ga_to_its_3_nearest_C_Å": [1.967, 1.967, 1.974], "mean_distance_from_an_empty_site_of_C_to_its_neighbours_Å": [1.962, 1.973, 1.982]}, "charge_0": {"direction": ["[1 1 0]", null, "[1 0 0]"], "change_in_formation_energy_meV": [-53, 0, 1], "mean_distance_from_Ga_to_its_3_nearest_C_Å": [1.972, 1.982, 1.981], "mean_distance_from_an_empty_site_of_C_to_its_neighbours_Å": [1.886, 1.894, 1.904]}, "charge_-1": {"direction": ["[0 1 0]", null, "[1 1 0]"], "change_in_formation_energy_meV": [-150, 0, -123], "mean_distance_from_Ga_to_its_3_nearest_C_Å": [2.014, 2.011, 2.021], "mean_distance_from_an_empty_site_of_C_to_its_neighbours_Å": [1.804, 1.812, 1.82]}, "(+1/0)_above_the_valence_band_eV": [1.98, 2.099, 2.099], "(0/-1)_above_the_valence_band_eV": [2.402, 2.499, 2.375]}}, "run_times": ["HSE06 relaxation and search for lower states of the perfect supercell, in the DFT code (400 atoms): 36 s on one H200.", "HSE06 relaxation and search for lower states, in the DFT code, 3 runs (399 atoms): 32 to 37 s each on one H100.", "HSE06 relaxations and searches for lower states under strain of the perfect supercell, in the DFT code, 4 runs (400 atoms): 63 to 113 s each on one H200.", "HSE06 relaxations and searches for lower states under strain, in the DFT code, 3 runs (399 atoms): 210 to 300 s each on one H100.", "HSE06 relaxations and searches for lower states under strain of the perfect supercell, in the DFT code (400 atoms): 61 s on one H100.", "DD-r²SCAN relaxation and search for lower states of the perfect supercell, in the DFT code (400 atoms): 45 s on one H100.", "DD-r²SCAN relaxation and search for lower states, in the DFT code, 3 runs (399 atoms): 41 to 55 s each on one H100.", "r²SCAN relaxation and search for lower states of the perfect supercell, in the DFT code (400 atoms): 122 s on 16 vCPUs (AMD EPYC).", "r²SCAN relaxation and search for lower states, in the DFT code, 3 runs (399 atoms): 161 to 269 s each on 16 vCPUs (AMD EPYC 9755, Intel Xeon 6975P-C)."]}